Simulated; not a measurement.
{"series": "Al clusters on α-cristobalite SiO₂(101) with 4.9 F per nm²", "what_changes": "the number of atoms", "about": "These values are gathered from the members' own records, and the series may have further members that aren't given here. A pair of members is compared in the methods that have both. The methods disagree on it if two put it in opposite orders, each by more than any stated margin, and it's otherwise too close to tell if one is within that margin. Signs are counted likewise. A percentage is null where the mean size is within the margin. Agreement between methods doesn't show that they're right.", "quantities": [{"quantity": "binding of the last atom, against a lone adatom, in eV", "methods_and_checks": ["Slab DFT in our DFT code, on the lowest flat and heaped clusters that a search with learned potentials and DFT found. Each semilocal method relaxed those, and any hybrid's or VASP's values are single points. A positive binding is a gain. One that breaks or much stretches a bond of the slab counts as reacted, and is used only where no other was found, or where most clusters react. A cluster is heaped if an atom sits on top of others, or stands over 1.2 Å above one and clearly further from the slab, so an upright one counts. Any other is called flat, and can be tilted, puckered or even three-dimensional. Either may be a saddle. This method missed our own marks against measurements. In r²SCAN+rVV10, dimers' binding on metals had a median error of 47% (0.09 eV; always guessing the measured median gives 34%), too strong in 6 of 14, with the right sign in 10 of 11 changes over 0.1 eV. Lone atoms' binding, nearly all on metals, had a median error of 26% (0.53 eV; always guessing the measured median gives 15%), too strong in 21 of 26, with the right sign in 48 of 62 changes over 0.1 eV. Whether the flat cluster of six is the lower gave the observed wetting in 50 of 59 pairs, and wrongly said 'wets' in 9 and 'does not wet' in 0, while guessing that metals alone are wetted gets 50. No nitride, silica or passivated face was among these. The search can miss a form's lowest cluster, and the slab, its mesh or a sheet's cell can be too small. A search of twice the effort from another seed, on 25 random pairs whose surface mostly stays intact, ended over 0.1 eV lower for 8 of 129 structures and as much higher for 1 (by at most 1.2 eV, or 11% of that one's binding against free atoms). It found 6 forms that the first hadn't, and missed 3. With a denser mesh (and a metal one layer thicker) or a wider sheet, the binding per atom of 12 clusters of four against free atoms moved by at most 0.09 eV (2%). Heaped less flat moved by at most 0.11 eV (10% of its mean size), but for one case whose new search missed the lowest heap, by 2.0 eV."], "members": [{"member": "2 atoms", "note": "A reacted structure lies 1.5 eV lower in r²SCAN+rVV10. Its own record lists doubts.", "r²SCAN+rVV10": 1.45, "PBEsol": 1.56, "rev-vdW-DF2": 1.33, "HSE06+D3(BJ)": 1.36}, {"member": "3 atoms", "note": "A reacted structure lies 1.7 eV lower in r²SCAN+rVV10. Its own record lists doubts.", "r²SCAN+rVV10": 2.36, "PBEsol": 2.56, "rev-vdW-DF2": 2.08}, {"member": "4 atoms", "note": "A reacted structure lies 1.3 eV lower in r²SCAN+rVV10. Its own record lists doubts.", "r²SCAN+rVV10": 2.09, "PBEsol": 2.28, "rev-vdW-DF2": 1.89}, {"member": "5 atoms", "note": "Its flat form's atoms differ in height by 0.8 Å, so that form isn't a level layer. A reacted structure lies 1.3 eV lower in r²SCAN+rVV10. Its own record lists doubts.", "r²SCAN+rVV10": 2.55, "PBEsol": 2.69, "rev-vdW-DF2": 2.32}, {"member": "6 atoms", "note": "Its flat form's atoms differ in height by 1.0 Å, so that form isn't a level layer. A reacted structure lies 1.2 eV lower in r²SCAN+rVV10. Its own record lists doubts.", "r²SCAN+rVV10": 2.98, "PBEsol": 3.31, "rev-vdW-DF2": 2.71}], "agreement": {"margin": 0.05, "all methods": {"on_each_member's_sign": {"agree": 5, "disagree": 0}, "on_each_pair's_order": {"agree": 10, "disagree": 0}}, "PBEsol against r²SCAN+rVV10": {"on_each_member's_sign": {"agree": 5, "disagree": 0}, "on_each_pair's_order": {"agree": 10, "disagree": 0}, "mean_difference": 0.194, "mean_absolute_difference_as_percent_of_the_mean_size": 8.5, "mean_absolute_difference_in_changes_between_members_as_percent_of_their_mean_size": 14.2}, "rev-vdW-DF2 against r²SCAN+rVV10": {"on_each_member's_sign": {"agree": 5, "disagree": 0}, "on_each_pair's_order": {"agree": 10, "disagree": 0}, "mean_difference": -0.22, "mean_absolute_difference_as_percent_of_the_mean_size": 9.6, "mean_absolute_difference_in_changes_between_members_as_percent_of_their_mean_size": 11.1}}}, {"quantity": "energy per atom over the bulk metal, in eV", "methods_and_checks": ["Slab DFT in our DFT code, on the lowest flat and heaped clusters that a search with learned potentials and DFT found. Each semilocal method relaxed those, and any hybrid's or VASP's values are single points. A positive binding is a gain. One that breaks or much stretches a bond of the slab counts as reacted, and is used only where no other was found, or where most clusters react. A cluster is heaped if an atom sits on top of others, or stands over 1.2 Å above one and clearly further from the slab, so an upright one counts. Any other is called flat, and can be tilted, puckered or even three-dimensional. Either may be a saddle. This method missed our own marks against measurements. In r²SCAN+rVV10, dimers' binding on metals had a median error of 47% (0.09 eV; always guessing the measured median gives 34%), too strong in 6 of 14, with the right sign in 10 of 11 changes over 0.1 eV. Lone atoms' binding, nearly all on metals, had a median error of 26% (0.53 eV; always guessing the measured median gives 15%), too strong in 21 of 26, with the right sign in 48 of 62 changes over 0.1 eV. Whether the flat cluster of six is the lower gave the observed wetting in 50 of 59 pairs, and wrongly said 'wets' in 9 and 'does not wet' in 0, while guessing that metals alone are wetted gets 50. No nitride, silica or passivated face was among these. The search can miss a form's lowest cluster, and the slab, its mesh or a sheet's cell can be too small. A search of twice the effort from another seed, on 25 random pairs whose surface mostly stays intact, ended over 0.1 eV lower for 8 of 129 structures and as much higher for 1 (by at most 1.2 eV, or 11% of that one's binding against free atoms). It found 6 forms that the first hadn't, and missed 3. With a denser mesh (and a metal one layer thicker) or a wider sheet, the binding per atom of 12 clusters of four against free atoms moved by at most 0.09 eV (2%). Heaped less flat moved by at most 0.11 eV (10% of its mean size), but for one case whose new search missed the lowest heap, by 2.0 eV."], "members": [{"member": "2 atoms", "note": "A reacted structure lies 1.5 eV lower in r²SCAN+rVV10. Its own record lists doubts.", "r²SCAN+rVV10": 2.77, "PBEsol": 2.87, "rev-vdW-DF2": 2.43}, {"member": "3 atoms", "note": "A reacted structure lies 1.7 eV lower in r²SCAN+rVV10. Its own record lists doubts.", "r²SCAN+rVV10": 2.23, "PBEsol": 2.27, "rev-vdW-DF2": 1.96}, {"member": "4 atoms", "note": "A reacted structure lies 1.3 eV lower in r²SCAN+rVV10. Its own record lists doubts.", "r²SCAN+rVV10": 2.02, "PBEsol": 2.05, "rev-vdW-DF2": 1.77}, {"member": "5 atoms", "note": "Its flat form's atoms differ in height by 0.8 Å, so that form isn't a level layer. A reacted structure lies 1.3 eV lower in r²SCAN+rVV10. Its own record lists doubts.", "r²SCAN+rVV10": 1.81, "PBEsol": 1.83, "rev-vdW-DF2": 1.58}, {"member": "6 atoms", "note": "Its flat form's atoms differ in height by 1.0 Å, so that form isn't a level layer. A reacted structure lies 1.2 eV lower in r²SCAN+rVV10. Its own record lists doubts.", "r²SCAN+rVV10": 1.59, "PBEsol": 1.58, "rev-vdW-DF2": 1.38}], "agreement": {"margin": 0.04, "all methods": {"on_each_member's_sign": {"agree": 5, "disagree": 0}, "on_each_pair's_order": {"agree": 10, "disagree": 0}}, "PBEsol against r²SCAN+rVV10": {"on_each_member's_sign": {"agree": 5, "disagree": 0}, "on_each_pair's_order": {"agree": 10, "disagree": 0}, "mean_difference": 0.036, "mean_absolute_difference_as_percent_of_the_mean_size": 1.9, "mean_absolute_difference_in_changes_between_members_as_percent_of_their_mean_size": 8.6}, "rev-vdW-DF2 against r²SCAN+rVV10": {"on_each_member's_sign": {"agree": 5, "disagree": 0}, "on_each_pair's_order": {"agree": 10, "disagree": 0}, "mean_difference": -0.26, "mean_absolute_difference_as_percent_of_the_mean_size": 12.5, "mean_absolute_difference_in_changes_between_members_as_percent_of_their_mean_size": 10.8}}}, {"quantity": "heaped less flat, for the whole cluster (positive if flat is lower), in eV", "methods_and_checks": ["Slab DFT in our DFT code, on the lowest flat and heaped clusters that a search with learned potentials and DFT found. Each semilocal method relaxed those, and any hybrid's or VASP's values are single points. A positive binding is a gain. One that breaks or much stretches a bond of the slab counts as reacted, and is used only where no other was found, or where most clusters react. A cluster is heaped if an atom sits on top of others, or stands over 1.2 Å above one and clearly further from the slab, so an upright one counts. Any other is called flat, and can be tilted, puckered or even three-dimensional. Either may be a saddle. This method missed our own marks against measurements. In r²SCAN+rVV10, dimers' binding on metals had a median error of 47% (0.09 eV; always guessing the measured median gives 34%), too strong in 6 of 14, with the right sign in 10 of 11 changes over 0.1 eV. Lone atoms' binding, nearly all on metals, had a median error of 26% (0.53 eV; always guessing the measured median gives 15%), too strong in 21 of 26, with the right sign in 48 of 62 changes over 0.1 eV. Whether the flat cluster of six is the lower gave the observed wetting in 50 of 59 pairs, and wrongly said 'wets' in 9 and 'does not wet' in 0, while guessing that metals alone are wetted gets 50. No nitride, silica or passivated face was among these. The search can miss a form's lowest cluster, and the slab, its mesh or a sheet's cell can be too small. A search of twice the effort from another seed, on 25 random pairs whose surface mostly stays intact, ended over 0.1 eV lower for 8 of 129 structures and as much higher for 1 (by at most 1.2 eV, or 11% of that one's binding against free atoms). It found 6 forms that the first hadn't, and missed 3. With a denser mesh (and a metal one layer thicker) or a wider sheet, the binding per atom of 12 clusters of four against free atoms moved by at most 0.09 eV (2%). Heaped less flat moved by at most 0.11 eV (10% of its mean size), but for one case whose new search missed the lowest heap, by 2.0 eV."], "members": [{"member": "3 atoms", "note": "A reacted structure lies 1.7 eV lower in r²SCAN+rVV10. Its own record lists doubts.", "r²SCAN+rVV10": 0.12, "PBEsol": 0.07, "rev-vdW-DF2": 0.12}, {"member": "4 atoms", "note": "A reacted structure lies 1.3 eV lower in r²SCAN+rVV10. Its own record lists doubts.", "r²SCAN+rVV10": 0.04, "PBEsol": 0.03, "rev-vdW-DF2": 0.03, "HSE06+D3(BJ)": 0.06}, {"member": "5 atoms", "note": "Its flat form's atoms differ in height by 0.8 Å, so that form isn't a level layer. A reacted structure lies 1.3 eV lower in r²SCAN+rVV10. Its own record lists doubts.", "r²SCAN+rVV10": 0.07, "PBEsol": 0.01, "rev-vdW-DF2": 0.03}, {"member": "6 atoms", "note": "Its flat form's atoms differ in height by 1.0 Å, so that form isn't a level layer. A reacted structure lies 1.2 eV lower in r²SCAN+rVV10. Its own record lists doubts.", "r²SCAN+rVV10": -0.97, "PBEsol": -1.01, "rev-vdW-DF2": -0.77, "HSE06+D3(BJ)": -0.8}], "agreement": {"margin": 0.05, "all methods": {"on_each_member's_sign": {"agree": 2, "disagree": 0, "too_close_to_tell": 2}, "on_each_pair's_order": {"agree": 3, "disagree": 0, "too_close_to_tell": 3}}, "PBEsol against r²SCAN+rVV10": {"on_each_member's_sign": {"agree": 2, "disagree": 0, "too_close_to_tell": 2}, "on_each_pair's_order": {"agree": 3, "disagree": 0, "too_close_to_tell": 3}, "mean_difference": -0.04, "mean_absolute_difference_as_percent_of_the_mean_size": 13.3, "mean_absolute_difference_in_changes_between_members_as_percent_of_their_mean_size": 4.8}, "rev-vdW-DF2 against r²SCAN+rVV10": {"on_each_member's_sign": {"agree": 2, "disagree": 0, "too_close_to_tell": 2}, "on_each_pair's_order": {"agree": 4, "disagree": 0, "too_close_to_tell": 2}, "mean_difference": 0.0375, "mean_absolute_difference_as_percent_of_the_mean_size": 20.8, "mean_absolute_difference_in_changes_between_members_as_percent_of_their_mean_size": 22.1}, "HSE06+D3(BJ) against r²SCAN+rVV10": {"on_each_member's_sign": {"agree": 1, "disagree": 0, "too_close_to_tell": 1}, "on_each_pair's_order": {"agree": 1, "disagree": 0}, "mean_difference": 0.095, "mean_absolute_difference_as_percent_of_the_mean_size": 18.8, "mean_absolute_difference_in_changes_between_members_as_percent_of_their_mean_size": 14.9}}}]}